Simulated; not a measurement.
{"material": "P-3m1 La₂O₂S(0001) on P-3m1 Ge₂Sb₂Te₅(0001)", "family": "junctions of semiconductors and insulators", "design": {"substrate": "Ge2Sb2Te5", "film": "La2O2S", "fit": 1}, "method": "One abrupt interface between two stoichiometric slabs in vacuum, at 0 K, with the film strained to the substrate. Indices are on the axes of each space group's standard setting. Each crystal was relaxed beforehand in r²SCAN+rVV10 in VASP. The learned potential PET-MAD ranked its faces and endings, and with D3 chose the arrangement, and but for magnetic metals and some other magnets set the film's thinning and inner displacements and each slab's far face, which DFT holds as they are. r²SCAN+rVV10 in our DFT code (PAW, 480 eV, dipole correction) relaxed up to 6 Å on each side of the interface, and the same atoms of each slab alone, for up to three pairs of endings. The values are those of the pair with the highest work of separation less the cost of its two cuts, which is the potential's less what the bare slabs gain in DFT. Band edges are those of the unstrained bulk crystals in HSE06, plus any spin–orbit shift from r²SCAN in VASP, lined up by the atoms' potentials in each slab's middle, and followed to the interface along any field there.", "check_against_measurements": {"summary": "The valence offsets were compared with published measurements on 103 pairs, whatever face was measured, and the conduction offsets on 40, many of them derived from measured gaps. They were 0.91 and 0.93 eV off (root mean square). Half of the valence offsets were within 0.38 eV, but 19 missed by over 1 eV, and the worst by 3.9 eV. Sorted afterwards, those with a face that is said to be made neutral by a partly filled plane, or with a warning of a field, did no better than predicting no change, and those with a gap of over 6 eV were about 1.2 eV off. The work and the dipole are unchecked. About a fifth of the library was added after this comparison: most of its magnets, ordered alloys and semimetals, every crystal of over 24 atoms, and those with Pr, Nd or a noble gas.", "properties": {"valence offset": {"bar": "missed, with a mean error in a change of 0.92 eV, against a bar of 0.35 and 1.76 for predicting no change", "least_change_taken_as_resolved": "0.95 eV"}, "conduction offset": {"bar": "missed, with a mean error in a change of 0.70 eV, against a bar of 0.35 and 1.42 for predicting no change", "least_change_taken_as_resolved": "0.95 eV"}}}, "warnings": ["Spin–orbit coupling may close or invert Ge₂Sb₂Te₅'s gap, which these edges don't allow for, so they may be out by a few tenths of an eV.", "Ge₂Sb₂Te₅ is a small ordered cell, which stands for a crystal whose mixed atoms are usually disordered. Its gap and band edges may differ from a random one's by a few tenths of an eV.", "Nothing tests how far the two crystals would react in time, or whether this interface could be grown. Other faces, endings or oxygen contents can give very different values."], "substrate": {"formula": "Ge2Sb2Te5", "space_group": "P-3m1", "lattice_lengths_A": [4.243, 4.243, 17.33], "face": "(0001)", "cells_in_the_ending": 1, "outer_planes_before_relaxing": "Te, Sb at 1.7 Å", "on_the_relaxed_bare_face": "each element's outermost atom lies at a depth of 0.0 Å for Te, 1.7 Å for Sb and 5.4 Å for Ge", "hse06_gap_eV": 0.33, "r2scan_rvv10_gap_without_spin_orbit_coupling_eV": 0.37, "spin_orbit_coupling_included": true, "bare_ionisation_energy_eV": 4.68, "bare_electron_affinity_eV": 4.35}, "film": {"formula": "La2O2S", "space_group": "P-3m1", "lattice_lengths_A": [4.042, 4.042, 6.931], "face": "(0001)", "cells_in_the_ending": 1, "outer_planes_before_relaxing": "O, La at 0.6 Å, S at 2.6 Å", "on_the_relaxed_bare_face": "each element's outermost atom lies at a depth of 0.0 Å for O, 0.5 Å for La and 2.4 Å for S", "note": "The lattice lengths are the unstrained crystal's, and the bare levels the strained film's.", "hse06_gap_eV": 4.08, "r2scan_rvv10_gap_without_spin_orbit_coupling_eV": 3.34, "spin_orbit_coupling_included": true, "bare_ionisation_energy_eV": 5.46, "bare_electron_affinity_eV": 1.38}, "fit": "1 cell of La₂O₂S(0001) on 1 of Ge₂Sb₂Te₅(0001), with [2-1-10] along [11-20], in 15.6 Å² and 33 atoms; the film is strained by +5.0% and +5.0% in the plane and −4.2% along its normal", "values": {"valence_offset_eV": -0.96, "conduction_offset_eV": 2.79, "work_of_separation_J_per_m2": 0.43, "shortest_distance_across_A": 3.53, "interface_dipole_eV": -0.17, "alignment": "straddling (type I), with the lower conduction edge in Ge₂Sb₂Te₅ and the higher valence edge in Ge₂Sb₂Te₅"}, "standard_errors": {}, "definitions": {"valence_offset_eV": "The film's valence edge less the substrate's.", "conduction_offset_eV": "The film's conduction edge less the substrate's.", "work_of_separation_J_per_m2": "The energy to part the interface into two relaxed slabs, with the film still strained.", "shortest_distance_across_A": "The shortest distance between an atom of the substrate and one of the film.", "interface_dipole_eV": "How far joining raises the film's levels against the substrate's, from where a common vacuum level puts them."}, "search": ["the learned potential PET-MAD, with D3's dispersion, relaxed 32 placings, and has a work of separation of 0.56 J/m² for this one", "Ge₂Sb₂Te₅ ends, before relaxing and in one cell of its face, in Te, Sb at 1.7 Å", "La₂O₂S ends, before relaxing and in one cell of its face, in O, La at 0.6 Å, S at 2.6 Å"], "other_endings": [], "bonding": "shortest distance across 3.53 Å (O–Te, the film's atom first); contacts within 1.17 times their covalent radii and 0.7 Å of both atoms' shortest: La–Te 19.2 per nm² at 3.86–3.93 Å", "structure": {"cell_A": [[4.243, 0.0, 0.0], [-2.122, 3.675, 0.0], [0.0, 0.0, 67.2]], "symbols": "Te Sb Te Ge Te Ge Te Sb Te Te Sb Te Ge Te Ge Te Sb Te O La S La O O La S La O O La S La O", "substrate_atoms": 18, "positions_from_the_learned_potential_A": [[2.12, 1.23, 7.56], [0.01, 0.0, 9.27], [0.0, 2.45, 11.29], [2.12, 1.22, 12.95], [0.0, 0.0, 14.66], [0.0, 2.45, 16.38], [2.12, 1.22, 18.04], [0.0, 0.0, 20.07], [0.0, 2.45, 21.78], [2.12, 1.22, 24.89], [0.0, 0.0, 26.59], [0.0, 2.45, 28.62], [2.12, 1.22, 30.28], [0.0, 0.0, 32.0], [0.0, 2.45, 33.71], [2.12, 1.23, 35.41], [4.24, 0.0, 37.37], [-0.01, 2.45, 39.08], [2.13, 1.19, 59.64], [2.13, 3.64, 59.13], [0.01, 2.42, 57.24], [2.13, 1.19, 55.35], [-2.1, 3.65, 54.75], [2.14, 1.2, 53.03], [-2.1, 3.65, 52.43], [0.02, 2.42, 50.57], [2.14, 1.2, 48.71], [-2.1, 3.65, 48.11], [2.14, 1.2, 46.39], [-2.1, 3.65, 45.76], [0.02, 2.42, 43.96], [2.13, 1.21, 42.01], [-2.1, 3.65, 41.64]], "relaxed_positions_A": [[2.12, 1.23, 7.56], [0.01, 0.0, 9.27], [0.0, 2.45, 11.29], [2.12, 1.22, 12.95], [0.0, 0.0, 14.66], [0.0, 2.45, 16.38], [2.12, 1.22, 18.04], [0.0, 0.0, 20.07], [0.0, 2.45, 21.78], [2.12, 1.22, 24.89], [0.0, 0.0, 26.59], [0.0, 2.45, 28.62], [2.12, 1.22, 30.28], [0.0, 0.0, 32.0], [0.0, 2.45, 33.71], [2.15, 1.21, 35.39], [4.23, 0.01, 37.39], [0.03, 2.43, 39.11], [2.1, 1.22, 59.7], [2.1, 3.67, 59.19], [-0.02, 2.45, 57.3], [2.1, 1.22, 55.41], [-2.14, 3.67, 54.81], [2.11, 1.22, 53.1], [-2.14, 3.67, 52.5], [-0.02, 2.45, 50.63], [2.11, 1.22, 48.77], [-2.14, 3.67, 48.17], [2.11, 1.22, 46.46], [-2.14, 3.67, 45.86], [-0.02, 2.45, 44.01], [2.1, 1.23, 42.15], [-2.14, 3.67, 41.69]], "largest_force_eV_per_A": 0.012}, "notes_on_the_results": {"warnings": ["In the slab of La₂O₂S, the elements' potentials have shifted from the bulk's by amounts that differ by 0.34 eV, and their mean places its edges."]}, "run_times": ["structure search with the learned potential PET-MAD and D3 (33 atoms): 57 s on 16 vCPUs (Intel Xeon).", "r²SCAN+rVV10 potentials and edges of a bulk crystal in our DFT code, 2 runs (5 to 9 atoms): 5 to 9 s each on 16 vCPUs (AMD EPYC).", "HSE06 band edges of a bulk crystal in our DFT code, 2 runs (5 to 9 atoms): 8 to 17 s each on 16 vCPUs (AMD EPYC).", "r²SCAN+rVV10 relaxation of a slab in our DFT code, 3 runs (15 to 33 atoms): 23 to 148 s each on 16 vCPUs (AMD EPYC, Intel Xeon).", "r²SCAN+rVV10 single point of a slab in our DFT code, 3 runs (15 to 33 atoms): 11 to 61 s each on 16 vCPUs (AMD EPYC, Intel Xeon)."]}